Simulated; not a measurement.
{"material": "amorphous Si₆₁La₃₂Al₇ oxide", "family": "silicate, aluminate and oxynitride glasses", "design": {"Al": 7, "Mg": 0, "Sr": 0, "La": 32, "Y": 0, "Sc": 0, "Ta": 0, "Ti": 0, "nitrogen": 0}, "nominal_atomic_percent": {"Si": 21.75, "La": 11.41, "Al": 2.5, "O": 64.35}, "method": "One small cell of this glass, which a learned potential quenched from the melt. r²SCAN in the DFT code relaxed the atoms without spin, in a cell whose volume the potential had set, and HSE06 was run on the result. A gap lies between a cell's highest filled and lowest empty levels at Γ, so tail and defect states count. The formation energy is from the elements' crystals and O₂ and N₂ molecules, with no correction. The quench is many orders of magnitude faster than any real melt's, and the glass has no hydrogen or pores, so a deposited film may be denser or lighter. This composition may crystallise or unmix when it is really melted.", "check_against_measurements": "None of these values has been checked against measurements.", "atoms_in_the_cell": {"Al": 2, "La": 10, "O": 52, "Si": 17}, "shows_crystalline_order": false, "formation_energy_ev_per_atom": -3.223, "r2scan_gap_ev": 4.562, "hse06_gap_ev": 5.781, "relaxation": {"converged": true, "steps": 8, "energy_change_ev": -0.117, "largest_force_left_ev_per_angstrom": 0.036}, "structure_from_the_learned_potential": {"cubic_cell_side_angstrom": 10.628, "positions_angstrom": {"Al": [[6.592, 9.177, 8.61], [2.159, 6.753, 2.922]], "La": [[5.651, 8.472, 2.217], [3.622, 0.196, 4.501], [4.564, 4.95, 4.768], [4.757, 6.22, 8.824], [0.757, 6.675, 9.014], [5.496, 1.91, 1.741], [9.798, 10.229, 3.427], [8.558, 3.811, 5.709], [8.54, 3.746, 9.936], [0.775, 1.178, 7.478]], "O": [[2.835, 5.147, 2.801], [3.869, 10.248, 2.176], [4.936, 2.007, 7.981], [2.492, 2.56, 9.101], [6.142, 6.434, 3.369], [3.091, 0.193, 8.431], [7.816, 1.85, 0.399], [9.579, 7.969, 7.371], [5.82, 0.991, 3.906], [2.867, 7.353, 4.439], [5.772, 4.17, 6.708], [0.449, 6.616, 2.746], [8.8, 5.753, 3.774], [3.323, 9.077, 6.585], [7.655, 2.894, 8.061], [2.544, 4.272, 5.558], [8.582, 1.622, 4.138], [5.149, 4.206, 1.524], [6.816, 1.811, 6.066], [4.896, 8.868, 8.946], [0.343, 4.125, 9.63], [9.49, 10.445, 0.881], [6.392, 9.732, 6.989], [2.0, 3.388, 0.98], [6.955, 10.356, 1.624], [5.397, 8.914, 4.604], [1.137, 3.209, 3.543], [0.13, 3.097, 6.045], [3.577, 2.573, 3.091], [7.186, 7.492, 8.495], [1.569, 9.937, 3.304], [2.164, 1.647, 5.576], [7.557, 5.19, 1.503], [8.829, 8.205, 2.634], [7.724, 10.045, 4.891], [2.783, 7.967, 1.818], [5.475, 6.758, 0.534], [10.523, 8.248, 10.278], [4.455, 1.332, 10.486], [7.399, 7.544, 5.894], [6.38, 4.747, 9.853], [2.702, 5.187, 9.622], [0.239, 9.964, 6.066], [0.034, 0.118, 9.229], [10.073, 7.886, 4.767], [1.301, 7.448, 6.554], [1.486, 10.091, 0.709], [7.519, 10.138, 9.672], [6.912, 4.042, 3.969], [2.541, 8.079, 8.86], [8.687, 5.563, 7.331], [3.917, 6.523, 6.655]], "Si": [[2.883, 7.562, 6.021], [3.823, 1.549, 9.073], [7.323, 5.363, 3.141], [3.475, 9.227, 8.267], [7.209, 1.008, 4.711], [1.91, 3.826, 10.039], [8.173, 7.079, 7.276], [2.398, 9.553, 1.935], [7.929, 0.217, 0.418], [0.075, 9.815, 10.524], [10.621, 8.396, 6.178], [1.525, 3.115, 5.155], [6.641, 8.984, 5.605], [2.421, 3.581, 2.55], [6.221, 2.736, 7.309], [6.046, 5.257, 0.744], [9.692, 7.088, 3.372]]}}, "structure_relaxed_by_dft": {"cubic_cell_side_angstrom": 10.628, "positions_angstrom": {"Al": [[6.597, 9.204, 8.625], [2.111, 6.746, 2.922]], "La": [[5.837, 8.495, 2.242], [3.585, 0.154, 4.497], [4.531, 4.907, 4.728], [4.723, 6.296, 8.898], [0.758, 6.68, 8.995], [5.5, 1.931, 1.757], [9.767, 10.254, 3.412], [8.531, 3.843, 5.694], [8.517, 3.798, 9.936], [0.778, 1.186, 7.472]], "O": [[2.783, 5.135, 2.793], [3.92, 10.168, 2.177], [4.959, 2.02, 7.975], [2.516, 2.581, 9.077], [6.146, 6.409, 3.37], [3.102, 0.219, 8.392], [7.907, 1.873, 0.357], [9.562, 8.03, 7.382], [5.766, 1.01, 3.965], [2.832, 7.334, 4.449], [5.837, 4.138, 6.637], [0.386, 6.641, 2.77], [8.774, 5.744, 3.822], [3.312, 9.064, 6.584], [7.664, 2.914, 8.082], [2.495, 4.266, 5.521], [8.546, 1.609, 4.098], [5.175, 4.217, 1.565], [6.899, 1.794, 6.096], [4.889, 8.897, 8.951], [0.342, 4.092, 9.617], [9.572, 10.437, 0.867], [6.383, 9.723, 6.991], [2.021, 3.359, 0.96], [7.089, 10.447, 1.7], [5.394, 8.868, 4.609], [1.108, 3.174, 3.511], [0.088, 3.087, 6.008], [3.581, 2.608, 3.105], [7.178, 7.516, 8.51], [1.571, 9.953, 3.24], [2.141, 1.644, 5.551], [7.577, 5.197, 1.5], [8.711, 8.177, 2.654], [7.698, 10.03, 4.872], [2.716, 7.924, 1.788], [5.501, 6.779, 0.578], [10.539, 8.199, 10.319], [4.473, 1.32, 10.468], [7.403, 7.528, 5.913], [6.334, 4.763, 9.862], [2.684, 5.2, 9.653], [0.244, 9.992, 6.046], [0.068, 0.026, 9.171], [10.026, 7.946, 4.766], [1.271, 7.464, 6.56], [1.571, 10.068, 0.635], [7.522, 10.128, 9.725], [6.91, 4.004, 3.936], [2.539, 8.11, 8.885], [8.72, 5.59, 7.387], [3.879, 6.497, 6.692]], "Si": [[2.862, 7.54, 6.033], [3.836, 1.563, 9.068], [7.316, 5.337, 3.139], [3.467, 9.249, 8.258], [7.187, 0.993, 4.709], [1.904, 3.824, 10.029], [8.179, 7.096, 7.305], [2.43, 9.517, 1.905], [8.004, 0.246, 0.433], [0.142, 9.778, 10.507], [10.605, 8.43, 6.185], [1.486, 3.101, 5.126], [6.643, 8.961, 5.609], [2.399, 3.569, 2.539], [6.247, 2.729, 7.3], [6.046, 5.265, 0.765], [9.629, 7.1, 3.401]]}}, "run_times": ["a learned potential's quench at 7 K/ps in LAMMPS, 4 melts to a run, 4 runs (401 atoms): 3,905 to 4,040 s each on 4 vCPUs (AMD EPYC).", "a learned potential's quench of 6 small cells in LAMMPS (81 atoms): 223 s on 4 vCPUs (AMD EPYC).", "r²SCAN relaxation, 6 runs (79 to 84 atoms): 51 to 124 s each on 16 vCPUs (AMD EPYC, Intel Xeon).", "r²SCAN single point, 6 runs (79 to 84 atoms): 5 to 14 s each on 16 vCPUs (AMD EPYC, Intel Xeon).", "HSE06 single point, 6 runs (79 to 84 atoms): 13 to 23 s each on 16 vCPUs (AMD EPYC)."]}